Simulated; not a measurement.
{"material": "Pn-3m SiC₂N₄(110) on P4/nmm BiOF(001)", "family": "junctions of semiconductors and insulators", "design": {"substrate": "BiOF", "film": "SiC2N4", "fit": 1}, "method": "Our DFT code. r²SCAN+rVV10 with PAW at 480 eV and a dipole correction, on two stoichiometric slabs that meet at one interface, in vacuum. A metal's slab is about 12 Å thick, and another's about 18 to 22 Å, or less in the densest crystals. The learned potential PET-MAD, with D3, thins the strained film, relaxes each slab's far face, and searches the placings of a few stored endings. It moves a magnetic metal, and some other magnets, only as a whole, and those thin as a usual metal does. For up to three pairs of endings, DFT then relaxes up to 6 Å on each side of the interface, with the rest of the film rigid, and the same atoms of each slab alone. The values are those of the pair with the highest work of separation less the cost of its two cuts, which is the potential's less what the bare slabs gain in DFT. Band edges are the unstrained bulk crystals' in HSE06, plus spin–orbit shifts from r²SCAN in VASP where an element is as heavy as Cu (in a magnet, only with Se, Br, Te or I). They are lined up by the atoms' potentials in each slab's middle, and followed to the interface along any field there. Where a metal's carriers enter r²SCAN's own bands, they are read just behind the relaxed atoms. The crystals were relaxed once beforehand in VASP's r²SCAN+rVV10, and PET-MAD ranked their faces.", "check_against_measurements": {"summary": "The valence offsets were compared with published measurements on 103 pairs, whatever face was measured, and the conduction offsets on 40, many of them derived from measured gaps. They were 0.91 and 0.93 eV off (root mean square). Half of the valence offsets were within 0.38 eV, but 19 missed by over 1 eV, and the worst by 3.9 eV. Sorted afterwards, those with a face that is said to be made neutral by a partly filled plane, or with a warning of a field, did no better than predicting no change, and those with a gap of over 6 eV were about 1.2 eV off. The work and the dipole are unchecked. About a fifth of the library was added after this comparison: most of its magnets, ordered alloys and semimetals, every crystal of over 24 atoms, and those with Pr, Nd or a noble gas.", "properties": {"valence offset": {"bar": "missed, with a mean error in a change of 0.92 eV, against a bar of 0.35 and 1.76 for predicting no change", "least_change_taken_as_resolved": "0.95 eV"}, "conduction offset": {"bar": "missed, with a mean error in a change of 0.70 eV, against a bar of 0.35 and 1.42 for predicting no change", "least_change_taken_as_resolved": "0.95 eV"}}}, "no_result": "In the learned potential PET-MAD the two crystals' atoms mix at once, so the search found no abrupt interface.", "run_times": ["r²SCAN+rVV10 potentials and edges of a bulk crystal in our DFT code, 2 runs (6 to 14 atoms): 4 to 5 s each on 16 vCPUs (AMD EPYC).", "HSE06 band edges of a bulk crystal in our DFT code, 2 runs (6 to 14 atoms): 6 to 7 s each on 16 vCPUs (AMD EPYC)."]}